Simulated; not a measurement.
{"film": "amorphous Ga–Zn oxide (Ga:Zn = 5:1)", "defect": "one H in an oxygen vacancy", "series": "Single H atoms in oxygen vacancies in amorphous Ga–Zn oxide (Ga:Zn = 5:1), from site to site", "method": "Plane-wave PAW DFT in our DFT code, at the one k-point (¼, ¼, ¼) and at the film's own fixed lattice. r²SCAN found the structures, with the middle of a smooth cutoff at 330 eV in the searches and then at 540 eV. HSE06, DD-PBE0 and HISS are single points at those structures, at 510 eV. DD-PBE0 has 1/ε∞ = 0.309 of exact exchange, by the film's calculated ε∞, and HISS is a double range-separated hybrid. An even number of electrons was relaxed without spin, and then tested for a lower magnetic state in r²SCAN, but in the hybrids only at saddles with a narrow gap. \"HSE06, relaxed\" is no single point, but has each structure converged again in HSE06. At each charge DFT relaxed starting structures about the site, and for a full shell that stayed there a learned potential proposed more. The lowest form at the site was taken, which needn't be the lowest in the cell. Where hops were searched, it then settled, step by step, into any lower minimum that it reaches with its electrons kept, either over less than 0.2 eV or, if that minimum is no hop away, by a way no higher than its lowest hop. Values are for the settled form unless they say otherwise. Only forms with the H on metal were searched, and a hydroxyl beside trapped electrons may lie lower. Further electrons count as the defect's if a metal within 4.2 Å of the H has a good share of them, so their trap may be a new bond beside it. Some starts at −1 moved metals or an O by 1 to 3 Å to make room for one, and how fast such a form arises is unknown. The learned potential followed up only the first round of those starts, and only where that gave a new or lower form. A hop moves an O or H by over 1.5 Å to another site, or changes what an H is bonded to. It keeps any trapped electrons at every minimum and saddle on its way, and in r²SCAN has a barrier back of at least 0.15 eV. Its barrier is r²SCAN's highest saddle over the start, with no zero-point energy or correction for images. Where it has several, those within 0.1 eV of that one were tested too, and some lower ones, as where its prefactor is large. Its rate adds the waiting time over any of them that lengthens the wait by a quarter or more in some method. An untested one may still be the slowest. A rate is along that one way, and counts no time in any minimum but the start. A hop's end may fall further. A single hop may be undone, so these aren't the activation energies of diffusion. Climbing-image nudged elastic bands (NEBs) ran towards the likeliest neighbouring minima. A saddle was sought at each hump, and any that converged was relaxed down both sides, until saddles, or NEBs with no hump, joined the two ends, or a few rounds had run. The lowest hops found are given, with each sort of end in turn. Rates are from harmonic transition-state theory with quantum modes and no thermal expansion, times Skodje and Truhlar's tunnelling factor for a parabolic barrier. A prefactor is one saddle's rate divided by exp(−barrier/kT), so it includes the zero-point energy, which the barrier leaves out. Every method's rate has r²SCAN's prefactor, in which any other mode within 15 cm⁻¹ of zero counts as 15. The modes are the whole cell's, at the lower cutoff. Structures and charges are r²SCAN's. In, Ga and Zn count as bonded to O within 2.65, 2.35 and 2.5 Å, and to H within 2.45, 2.2 and 2.25. A bond to O is broken or made if it passes that by 0.15 Å on both sides. Coordinates are in Å from the O, the vacant site, the H or the middle of two H.", "film's_making": "The film is modelled by 8 cubic, periodic and stoichiometric cells of 174 atoms, with no surface and no hydrogen of their own. A learned potential cooled each from a melt, at 10 K/ps from 1,900 to 700 K, at no pressure. r²SCAN relaxed the cells to zero pressure, though a cube keeps a shear stress of about 1 GPa, and aged them: it put a vacancy (neutral, and +2) or a proton at each O, or a hydride beside each metal atom, relaxed, undid that and relaxed again, and kept any form that was over 0.04 eV lower with no O–O or metal–metal bond. A wider search can still find lower ones. A sputtered or ALD film isn't made so, and its structure may differ.", "known_errors": "At 34 sites r²SCAN's search was repeated with twice the effort and another seed. Of their 50 lowest barriers, 37 stayed within 0.05 eV. The rest moved by a median of 24%, and three several-fold, mostly as the defect began in another form. At the full cutoff and with opposite finite differences, 12 hops' r²SCAN prefactors moved by 0.08 of a decade (root mean square; 20%), but the harmonic approximation itself wasn't tested. Converged again in cells eight times as large, in r²SCAN at the lower cutoff, 61 barriers moved by 0.10 eV (root mean square; 12% of their mean), and most where the defect rearranges the film widely. Nine more had saddles whose filled level lay over r²SCAN's conduction edge or within 0.3 eV of it, and at least four of those ionised. Even with their electrons kept at the defect, the nine fell by 25% on average (17% in HSE06 at those structures), and two by over 75%. At the same structures, 31 r²SCAN barriers differed in VASP by 0.05 eV (root mean square; 6%). Against the RPA at the same structures, 36 barriers of defects with H were on average 12% lower in r²SCAN, and 7 to 8% in HSE06 and DD-PBE0, while HISS's scattered by 12%. For 24 of bare vacancies, the root mean square difference was 5% in HSE06 and DD-PBE0, 10% in r²SCAN and 14% in HISS.", "lab_check": "We found no measured barrier or rate that is known to be this defect's, so these values are unchecked. Models of films' anneals and transistors' drift that were built on like calculations have missed their tests against measurements.", "cell": {"atoms": "Ga60 Zn12 O102", "side_Å": 12.78, "film's_density_g/cm³": 5.2}, "site": "cell 4, site 130 (Ga3), an O that was chosen at random, apart from its cell's others", "charges": [{"charge": "+1", "start": {"vacant_O_site_in_the_perfect_film": {"its_metals_(and_how_many_O_each_has)": "Ga at 1.81 Å (4 O), Ga at 1.87 Å (5 O), Ga at 1.96 Å (5 O)", "Bader_charge_e": -1.33, "electron's_potential_energy_over_the_mean_at_O_eV": -0.01}, "hydrogen_is": "H on metal", "hydrogen": [{"nearest_O_Å": 2.387, "its_metals": "Ga at 1.60 Å (3 O), Ga at 1.77 Å (4 O)", "Bader_charge_e": -0.46}]}, "search": "49 relaxations at neighbouring places, 49 NEBs and 62 saddles", "ionising": "It can give electrons to the conduction band, as it becomes a hydroxyl. In r²SCAN the lowest such way found has its top 2.83 eV over the start. That is only an upper bound, and has no rate, since the band lies well over its true edge at this k-point.", "hops": [{"hop": "H moves among the metals", "saddles_on_the_way": 4, "H_moves_Å": [3.2], "film's_change": {"furthest_move": "O by 1.74 Å", "move_over_0.5_Å": "3 O and 1 Ga", "bonds_broken": "4 Ga–O and 1 Zn–O", "bonds_made": "3 Ga–O"}, "saddle": {"its_unstable_mode_moves_most": "H", "hydrogen": [{"nearest_O_Å": 2.328, "its_metals": "Ga at 1.70 Å (4 O), Ga at 2.03 Å (4 O), Zn at 2.19 Å (5 O)", "Bader_charge_e": -0.48}], "atoms_within_3.5_Å_of_the_moving_H_xyz": "H 0.00 0.00 0.00; Ga -0.32 -1.35 -0.98; Ga -1.33 -0.12 1.53; Zn 1.20 1.69 0.72; O -1.90 -1.33 0.21; O 2.26 0.88 -0.70; O 0.01 0.87 2.39; O 1.39 -2.09 -0.57; O 0.51 -0.54 -2.64; O -0.29 2.75 0.03; Ga 2.80 -0.84 -0.62; O -2.63 1.10 0.95; Zn 1.81 1.28 -2.52", "imaginary_wavenumber_cm⁻¹": 66}, "end": {"hydrogen_is": "H on metal", "hydrogen": [{"nearest_O_Å": 2.492, "its_metals": "Ga at 1.66 Å (3 O), Ga at 1.86 Å (4 O)", "Bader_charge_e": -0.46}]}, "end_over_the_start_eV": {"r²SCAN": 0.02, "HSE06": 0.03, "DD-PBE0": 0.03, "HISS": -0.04, "HSE06, relaxed": 0.03}, "barrier_eV": {"r²SCAN": 1.53, "HSE06": 1.58, "DD-PBE0": 1.64, "HISS": 1.78, "HSE06, relaxed": 1.59}, "barrier's_range_across_methods": {"eV": 0.25, "percent_of_their_mean": 15}, "zero-point_change_eV": -0.06, "other_saddles_that_slow_it": [{"over_r²SCAN's_highest_eV": {"r²SCAN": -0.01, "HSE06": 0.02, "DD-PBE0": 0.03, "HISS": 0.05}, "imaginary_wavenumber_cm⁻¹": 106, "zero-point_change_eV": -0.08, "prefactor_THz": {"100 °C": 38.0, "250 °C": 25.0, "400 °C": 21.0}}], "rates": {"100 °C": {"prefactor_THz": 28.0, "log10_of_the_rate_per_second": {"r²SCAN": -7.4, "HSE06": -8.3, "DD-PBE0": -9.2, "HISS": -11.2, "HSE06, relaxed": -8.4}, "range_in_decades": 3.8, "H's_rate_over_D's": 1.3}, "250 °C": {"prefactor_THz": 21.0, "log10_of_the_rate_per_second": {"r²SCAN": -1.7, "HSE06": -2.3, "DD-PBE0": -2.9, "HISS": -4.4, "HSE06, relaxed": -2.3}, "range_in_decades": 2.7, "H's_rate_over_D's": 1.2}, "400 °C": {"prefactor_THz": 18.0, "log10_of_the_rate_per_second": {"r²SCAN": 1.5, "HSE06": 1.1, "DD-PBE0": 0.6, "HISS": -0.5, "HSE06, relaxed": 1.0}, "range_in_decades": 2.1, "H's_rate_over_D's": 1.1}}, "notes": ["Its rates, and H's over D's (in r²SCAN), count the other saddle given too, while the barrier and the prefactor beside them are those of r²SCAN's highest alone. A height over it is from single points at both saddles, as the search left them, with spin tested only at a narrow gap. Relaxed HSE06 takes HSE06's."]}, {"hop": "from H on metal to a hydroxyl", "saddles_on_the_way": 1, "H_moves_Å": [2.35], "film's_change": {"furthest_move": "O by 0.53 Å", "move_over_0.5_Å": "1 O", "bonds_made": "1 Ga–O"}, "saddle": {"its_unstable_mode_moves_most": "H", "hydrogen": [{"nearest_O_Å": 1.243, "next_O_Å": 2.8, "between_those_O_Å": 3.11, "nearest_O's_metals": "Ga at 1.88 Å (4 O), Ga at 2.03 Å (4 O), Ga at 2.11 Å (4 O)", "Bader_charge_e": 0.15}], "atoms_within_3.5_Å_of_the_moving_H_xyz": "H 0.00 0.00 0.00; O -0.54 0.66 -0.91; Ga -0.20 1.62 0.94; Ga 1.34 -0.74 1.28; Ga 0.77 0.26 -2.20; O 2.37 -0.28 -1.46; Ga -2.50 1.05 -1.17; O 0.25 -2.11 2.10; O -1.45 1.47 2.28; O -1.50 2.76 0.12; O -0.25 -0.98 -3.04; O 2.32 -2.18 0.51; O 1.11 2.78 1.54", "imaginary_wavenumber_cm⁻¹": 1292}, "end": {"hydrogen_is": "a hydroxyl", "hydrogen": [{"nearest_O_Å": 0.974, "next_O_Å": 2.37, "between_those_O_Å": 2.58, "nearest_O's_metals": "Ga at 1.94 Å (4 O), Ga at 2.02 Å (5 O), Ga at 2.27 Å (4 O)", "Bader_charge_e": 0.59}], "trapped_electrons": {"of_the_highest_filled_level": "Ga with 3 O has 21% (and gains 0.64 e), Ga with 4 O has 18% (and gains 0.59 e)", "closest_of_those_metals": "Ga–Ga at 2.54 Å, against 3.23 in the perfect film"}}, "end_over_the_start_eV": {"r²SCAN": 0.88, "HSE06": 0.88, "DD-PBE0": 0.95, "HISS": 1.09, "HSE06, relaxed": 0.86}, "barrier_eV": {"r²SCAN": 1.6, "HSE06": 1.64, "DD-PBE0": 1.74, "HISS": 1.92, "HSE06, relaxed": 1.65}, "barrier's_range_across_methods": {"eV": 0.32, "percent_of_their_mean": 19}, "zero-point_change_eV": -0.11, "rates": {"100 °C": {"prefactor_THz": 1900.0, "log10_of_the_rate_per_second": {"r²SCAN": -6.3, "HSE06": -6.9, "DD-PBE0": -8.2, "HISS": -10.6, "HSE06, relaxed": -7.0}, "range_in_decades": 4.3, "H's_rate_over_D's": 4.4}, "250 °C": {"prefactor_THz": 490.0, "log10_of_the_rate_per_second": {"r²SCAN": -0.7, "HSE06": -1.1, "DD-PBE0": -2.1, "HISS": -3.8, "HSE06, relaxed": -1.2}, "range_in_decades": 3.1, "H's_rate_over_D's": 2.3}, "400 °C": {"prefactor_THz": 290.0, "log10_of_the_rate_per_second": {"r²SCAN": 2.5, "HSE06": 2.2, "DD-PBE0": 1.4, "HISS": 0.1, "HSE06, relaxed": 2.1}, "range_in_decades": 2.4, "H's_rate_over_D's": 1.9}}}, {"hop": "from H on metal to a hydroxyl", "saddles_on_the_way": 4, "H_moves_Å": [2.51], "film's_change": {"furthest_move": "Ga by 1.03 Å", "move_over_0.5_Å": "3 Ga, 1 Zn and 3 O", "bonds_broken": "5 Ga–O and 1 Zn–O", "bonds_made": "4 Ga–O and 1 Zn–O"}, "saddle": {"its_unstable_mode_moves_most": "H", "hydrogen": [{"nearest_O_Å": 1.473, "its_metals": "Ga at 1.67 Å (3 O)", "Bader_charge_e": -0.03}], "atoms_within_3.5_Å_of_the_moving_H_xyz": "H 0.00 0.00 0.00; O -0.24 -1.32 0.60; Ga 1.61 0.19 -0.42; Ga -0.45 2.14 -0.50; O -1.68 1.98 0.89; Ga -0.53 -1.25 2.39; O 2.13 -1.62 -0.73; O -0.79 1.58 -2.30; Ga 0.62 -2.92 0.06; O 2.77 0.92 0.82; O 2.07 0.49 -2.34; O -1.45 0.28 2.80; O 0.89 3.31 0.16; O 0.80 1.96 2.75", "imaginary_wavenumber_cm⁻¹": 1177}, "end": {"hydrogen_is": "a hydroxyl", "hydrogen": [{"nearest_O_Å": 0.987, "next_O_Å": 1.97, "between_those_O_Å": 2.92, "nearest_O's_metals": "Ga at 1.89 Å (4 O), Ga at 2.01 Å (5 O)", "Bader_charge_e": 0.62}], "trapped_electrons": {"of_the_highest_filled_level": "Ga with 2 O has 26% (and gains 0.84 e), Ga with 4 O has 14% (and gains 0.38 e)", "closest_of_those_metals": "Ga–Ga at 2.55 Å, against 3.23 in the perfect film"}}, "end_over_the_start_eV": {"r²SCAN": 0.33, "HSE06": 0.28, "DD-PBE0": 0.35, "HISS": 0.37, "HSE06, relaxed": 0.28}, "barrier_eV": {"r²SCAN": 1.61, "HSE06": 1.65, "DD-PBE0": 1.72, "HISS": 1.76, "HSE06, relaxed": 1.65}, "barrier's_range_across_methods": {"eV": 0.14, "percent_of_their_mean": 9}, "zero-point_change_eV": -0.07, "rates": {"100 °C": {"prefactor_THz": 220.0, "log10_of_the_rate_per_second": {"r²SCAN": -7.4, "HSE06": -7.9, "DD-PBE0": -8.9, "HISS": -9.4, "HSE06, relaxed": -8.0}, "range_in_decades": 1.9, "H's_rate_over_D's": 3.4}, "250 °C": {"prefactor_THz": 87.0, "log10_of_the_rate_per_second": {"r²SCAN": -1.6, "HSE06": -1.9, "DD-PBE0": -2.7, "HISS": -3.0, "HSE06, relaxed": -2.0}, "range_in_decades": 1.4, "H's_rate_over_D's": 2.1}, "400 °C": {"prefactor_THz": 61.0, "log10_of_the_rate_per_second": {"r²SCAN": 1.7, "HSE06": 1.4, "DD-PBE0": 0.9, "HISS": 0.6, "HSE06, relaxed": 1.4}, "range_in_decades": 1.1, "H's_rate_over_D's": 1.8}}}]}], "note_on_the_runs": "A run of rough relaxations has up to four, with the time of all and the steps of the longest.", "run_times": ["rough r²SCAN relaxations of a search, in our DFT code, 9 runs (174 atoms): 504 to 1,440 s each on 4 vCPUs (AMD EPYC, Intel Xeon).", "rough r²SCAN bands, with their saddles and descents, in our DFT code, 20 runs (174 atoms): 297 to 9,902 s each on 4 vCPUs (AMD EPYC, Intel Xeon).", "rough r²SCAN bands, with their saddles and descents, in our DFT code, 8 runs (174 atoms): 443 to 3,288 s each on 8 vCPUs (AMD EPYC, Intel Xeon).", "rough r²SCAN relaxations of a search, in our DFT code, 8 runs (174 atoms): 19 to 46 s each on one H100.", "rough r²SCAN bands, with their saddles and descents, in our DFT code, 21 runs (174 atoms): 11 to 63 s each on one H100.", "r²SCAN saddle search and single point, in our DFT code, 4 runs (174 atoms): 15 to 20 s each on one H100.", "single points in HSE06, DD-PBE0, HISS, with the search for lower states, in our DFT code, 6 runs (174 atoms): 37 to 65 s each on one H100.", "HSE06 saddle search and single point, in our DFT code, 3 runs (174 atoms): 26 to 30 s each on one H100.", "r²SCAN relaxation and single point, in our DFT code, 3 runs (174 atoms): 14 to 19 s each on one H100.", "HSE06 relaxation and single point, in our DFT code, 3 runs (174 atoms): 20 to 25 s each on one H100.", "the whole cell's rough r²SCAN force constants, by finite differences, in our DFT code, 5 runs (174 atoms): 172 to 199 s each on one H100.", "single points in r²SCAN, HSE06, DD-PBE0, HISS, with the search for lower states, in our DFT code, 2 runs (174 atoms): 40 to 44 s each on one H100."]}